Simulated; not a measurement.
{"formula": "KAlCr2O8", "space_group": "P-3m1", "property": "effective masses", "method": {"name": "r²SCAN without spin–orbit coupling or phonons, as the bare bands' conductivity masses, averaged over each edge's carriers at 300 K", "program": "The DFT code and BoltzTraP2 26.3.1"}, "notes": ["A carrier's mass is the harmonic mean over directions.", "The distance to the next band is the least at one k-point, among the states within 0.1 eV of the edge.", "Values are capped at 50 mₑ. A heavier mass is only rough, and the interpolation's noise can make it far too light.", "The remaining notes are on the crystal's structure and ground state.", "In a chromate or an alkali metal's vanadate, the gap in r²SCAN can be too wide, as four were by 15 to 23% in our tests."], "caution": "Some of these results are doubtful; see the notes after them.", "values": {"electron_mass_mₑ": 6.0, "electron_masses_by_direction_mₑ": {"in the ab plane": 5.7, "along c": 6.8}, "electron_density_of_states_mass_mₑ": 11, "effective_density_of_conduction_states_at_300_K_per_cm3": 8.7e+20, "conduction_bottom_at": "Γ", "distance_to_the_next_conduction_band_eV": 0.0, "hole_mass_mₑ": 2.2, "hole_masses_by_direction_mₑ": {"in the ab plane": 1.5, "along c": "over 50"}, "hole_density_of_states_mass_mₑ": 4.1, "effective_density_of_valence_states_at_300_K_per_cm3": 2.1e+20, "valence_top_at": "Γ", "distance_to_the_next_valence_band_eV": 0.14}, "structure": {"cell": {"a": 5.314, "c": 7.139}, "sites": [["K", "1a", 0, 0, 0], ["Al", "1b", 0, 0, 0.5], ["Cr", "2d", "1/3", "2/3", 0.2688], ["O", "2d", "1/3", "2/3", 0.0453], ["O", "6i", 0.1635, 0.8365, 0.3424]], "relaxed_in": "r²SCAN", "starting_structure": "a guess, made by putting other elements into a known structure and scaling its cell"}, "ground_state": {"method": "r²SCAN", "program": "dft", "energy_above_hull_meV_per_atom": 0, "magnetic_order": "none"}, "notes_on_the_results": {"notes": ["Two bands meet at the conduction bottom, to within 5 meV.", "Holes, whose edge lies at Γ: 1.51 mₑ in the ab plane and over 190 along c, with a harmonic mean of 2.25. Their density-of-states mass, with all bands and valleys, is 4.14 mₑ. At the edge's own wavevector, the next band lies 0.42 eV lower. Among the states within 0.1 eV of the edge, that vertical distance falls to about 0.14 eV."], "on_the_method": {"known_error": "We have no test on bands as narrow as its electrons', whose masses depend strongly on the functional, and whose real carriers often hop as small polarons, while in our tests the holes' masses of nine semiconductors were 13% off HSE06's."}}, "run_times": {"this_property": ["r²SCAN single point with band energies (12 atoms, 72 k-points, bands at 50 k-points): 10 s on 4 vCPUs (AMD EPYC).", "r²SCAN single point with band energies, 3 runs (12 atoms, 72 k-points): from 5 s (bands at 258 k-points) to 15 s (bands at 320 k-points) on 16 vCPUs (AMD EPYC), summing to 29 s.", "BoltzTraP2, band interpolation and Boltzmann transport (12 atoms, 8 bands, 280 irreducible k-points): 6 s on 4 vCPUs (Intel Xeon).", "Together these used 8.8 vCPU-minutes."]}}